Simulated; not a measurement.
{"formula": "La6Al2GeS14", "space_group": "P3", "property": "dielectric response", "method": {"name": "r²SCAN perturbation theory, at 0 K", "program": "dft", "known_error": "In our tests against measurements, in r²SCAN, electronic permittivities of main-group and closed-shell compounds were typically 4% too high (65 crystals), and static ones under 20 were 4% off (85, mostly measured at room temperature)."}, "notes": ["The indices and the reflectance, at normal incidence, hold well below the gap and above the vibrations, and the polarisability is by Clausius and Mossotti's relation. A single permittivity is a mean over directions, and the single index and the reflectance follow from the mean electronic permittivity. The principal indices are listed lowest first, and the birefringence is their spread.", "Tensors have x along a and y in the plane of a and b, and a Born tensor is that of the atom at its site's listed position, with a row for each direction of the field. An element's sites are numbered in the structure's order.", "The listed frequencies are harmonic, at Γ and transverse, with each degenerate set given once. Stability away from Γ wasn't calculated.", "The static permittivity is for a cell that keeps its shape, so it leaves out any part from a piezoelectric strain.", "The remaining notes are on the crystal's structure and ground state.", "The gap in r²SCAN is typically 20 to 30% too narrow, by our tests."], "caution": "Some of these results are doubtful; see the notes after them.", "values": {"static_permittivity": 16.7, "electronic_permittivity": 6.27, "ionic_permittivity": 10.4, "refractive_index": 2.5, "principal_refractive_indices": [2.473, 2.518, 2.518], "birefringence": 0.045, "reflectance_below_the_gap": 0.184, "electronic_polarisability_Å3_per_formula_unit": 82.8, "static_permittivity_tensor": [[15.6, 0, 0], [0, 15.6, 0], [0, 0, 18.8]], "electronic_permittivity_tensor": [[6.34, 0, 0], [0, 6.34, 0], [0, 0, 6.12]], "born_charges_e": [{"site": "La1", "mean": 4.22, "tensor": [[3.85, 0.2, -0.34], [0.09, 5.14, 0.3], [-0.3, -0.11, 3.67]]}, {"site": "La2", "mean": 4.19, "tensor": [[4.62, -0.63, -0.78], [-0.69, 4.22, 0.04], [-0.44, 0.01, 3.74]]}, {"site": "Al1", "mean": 2.62, "tensor": [[2.43, -0.16, 0], [0.16, 2.43, 0], [0, 0, 3.0]]}, {"site": "Al2", "mean": 2.92, "tensor": [[3.07, 0.04, 0], [-0.04, 3.07, 0], [0, 0, 2.64]]}, {"site": "Ge", "mean": 2.85, "tensor": [[2.63, -0.12, 0], [0.12, 2.63, 0], [0, 0, 3.29]]}, {"site": "S1", "mean": -2.42, "tensor": [[-2.27, 0.05, 0], [-0.05, -2.27, 0], [0, 0, -2.72]]}, {"site": "S2", "mean": -2.09, "tensor": [[-1.86, 0, 0], [0, -1.86, 0], [0, 0, -2.57]]}, {"site": "S3", "mean": -2.55, "tensor": [[-2.15, 0.35, 0.22], [0.41, -2.98, 0.11], [0.31, 0.13, -2.52]]}, {"site": "S4", "mean": -2.61, "tensor": [[-3.22, 0.16, -0.13], [0.3, -2.09, -0.4], [-0.06, -0.49, -2.51]]}, {"site": "S5", "mean": -2.4, "tensor": [[-2.33, 0.1, -0.06], [-0.04, -3.05, 0.37], [-0.01, 0.3, -1.83]]}, {"site": "S6", "mean": -2.15, "tensor": [[-2.08, -0.06, 0.11], [-0.09, -2.6, -0.16], [-0.01, -0.29, -1.76]]}], "infrared_active_frequencies_cm-1": [54, 72, 79, 80, 84, 88, 99, 102, 109, 120, 126, 138, 142, 151, 160, 165, 165, 168, 182, 186, 190, 200, 210, 210, 213, 222, 229, 232, 238, 249, 252, 263, 267, 273, 278, 283, 298, 328, 353, 366, 380, 420, 430, 485], "permittivity_that_each_adds": [0.47, 0.08, 0.05, 0.65, 0.02, 0.09, 0.9, 0.02, 0.02, 0.4, 0.02, 1.03, 0.9, 1.1, 0.08, 0.01, 1.16, 0.15, 0.07, 0.01, 0.08, 0.01, 0.08, 0.15, 0.03, 0.22, 0.19, 0.08, 0.19, 0.08, 0.59, 0.5, 0.07, 0.13, 0.01, 0.05, 0.01, 0.3, 0.0, 0.0, 0.14, 0.05, 0.11, 0.06], "other_optical_frequencies_cm-1": [], "highest_polar_longitudinal_frequency_cm-1": 495}, "structure": {"cell": {"a": 10.289, "c": 5.936}, "sites": [["La", "3d", 0.102, 0.2993, 0], ["La", "3d", 0.4598, 0.4321, 0.5129], ["Al", "1a", 0, 0, 0.586], ["Al", "1b", "1/3", "2/3", 0.7409], ["Ge", "1c", "2/3", "1/3", 0.0893], ["S", "1a", 0, 0, 0.2146], ["S", "1c", "2/3", "1/3", 0.7216], ["S", "3d", 0.1026, 0.5805, 0.9676], ["S", "3d", 0.1825, 0.4351, 0.512], ["S", "3d", 0.231, 0.1462, 0.7311], ["S", "3d", 0.4407, 0.1857, 0.2361]], "relaxed_in": "r²SCAN", "starting_structure": "a guess, made by putting other elements into another crystal's structure, and relaxing or resizing it with learned potentials"}, "ground_state": {"method": "r²SCAN", "program": "dft", "energy_above_hull_meV_per_atom": 1, "magnetic_order": "none"}, "notes_on_the_results": {"notes": ["The k-mesh may be coarse for the vibrations. It wasn't refined further, since a small error in their forces would change the static permittivity by under 4%.", "Of the 10.4 that the ions add to the mean permittivity, 1.16 comes from the vibration at 165 cm⁻¹ (kinetic energy 81% S and 16% La), 1.10 from that at 151 cm⁻¹ (71% S, 16% La and 14% Al) and 1.03 from that at 138 cm⁻¹ (61% La, 26% S and 12% Ge). The lowest vibration that adds 0.1 or more is at 54 cm⁻¹ (83% La and 16% S), and adds 0.47. The polar vibrations' mean frequency, weighted by what each adds and taken over inverse squares, is 124 cm⁻¹.", "The lowest optical vibration's kinetic energy is 83% La and 16% S, and the highest one's 60% Al and 39% S."]}, "run_times": {"this_property": ["r²SCAN DFPT Γ-point phonons, permittivity and Born charges with their ground state (23 atoms, 36 k-points, further k-points of its own for the field's response): 1.8 min on 16 vCPUs (AMD EPYC)."]}}